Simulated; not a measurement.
{"formula": "Fr2MnTiS4", "space_group": "Fddd", "property": "effective masses", "method": {"name": "r²SCAN+rVV10 without spin–orbit coupling or phonons, as the bare bands' conductivity masses, averaged over each edge's carriers at 300 K", "program": "The DFT code and BoltzTraP2 26.3.1", "known_error": "We have no test on magnets, whose masses depend strongly on the functional."}, "notes": ["A carrier's mass is the harmonic mean over directions.", "The distance to the next band is the least at one k-point, among the states within 0.1 eV of the edge.", "The moments are held in their order, which a real crystal may have lost at 300 K. Another order, even of nearly the same energy, can halve or double a heavy mass.", "Values are capped at 50 mₑ. A heavier mass is only rough, and the interpolation's noise can make it far too light.", "Coordinates of k are in the reciprocal axes of the conventional cell.", "The remaining notes are on the crystal's structure and ground state.", "Nearly all the compounds of Fr from which the hull is built are copies of like elements' compounds, so a missing competing phase is likelier than usual.", "Without a U, the gap in r²SCAN+rVV10 of a compound with moments on an open d shell can be several times too narrow.", "r²SCAN+rVV10 can choose the wrong magnetic order, or give one to a crystal that really has none."], "caution": "Some of these results are doubtful; see the notes after them.", "structure": {"origin_choice": 2, "cell": {"a": 5.89, "b": 14.013, "c": 24.794}, "sites": [["Fr", "16g", 0.125, 0.125, 0.3003], ["Mn", "8a", 0.125, 0.125, 0.125], ["Ti", "8b", 0.125, 0.125, 0.625], ["S", "32h", 0.1114, 0.2828, 0.8247]], "relaxed_in": "r²SCAN+rVV10", "starting_structure": "a guess, made by putting other elements into another crystal's structure, with its cell estimated from like compounds, by learned potentials and a fit to DFT's volumes"}, "values": {"electron_mass_mₑ": 2.8, "electron_masses_by_direction_mₑ": {"along a": 1.2, "along b": 3.8, "along c": "over 50"}, "electron_density_of_states_mass_mₑ": 3.2, "effective_density_of_conduction_states_at_300_K_per_cm3": 1.4e+20, "conduction_bottom_at": "Γ", "distance_to_the_next_conduction_band_of_its_spin_eV": 0.25, "hole_mass_mₑ": 2.9, "hole_masses_by_direction_mₑ": {"along a": 1.0, "along b": 16, "along c": "over 50"}, "hole_density_of_states_mass_mₑ": 5.0, "effective_density_of_valence_states_at_300_K_per_cm3": 2.8e+20, "valence_top_at": "near k = (0.49, 0, 0.02)", "distance_to_the_next_valence_band_of_its_spin_eV": 0.08}, "ground_state": {"method": "r²SCAN+rVV10", "program": "dft", "energy_above_hull_meV_per_atom": 1, "magnetic_order": "antiferromagnetic"}, "notes_on_the_results": {"notes": ["Electrons, whose edge lies at Γ: 1.23 mₑ along a, 3.82 along b and 100 along c, with a harmonic mean of 2.77. Their density-of-states mass, with all bands and valleys, is 3.18 mₑ. At the edge's own wavevector, the next band of its spin lies 0.52 eV higher. Among the states within 0.1 eV of the edge, that vertical distance falls to about 0.25 eV.", "Holes, whose edge lies at a point near k = (0.49, 0, 0.02): 1.03 mₑ along a, 16.1 along b and 66 along c, with a harmonic mean of 2.86. Their density-of-states mass, with all bands and valleys, is 4.97 mₑ. At the edge's own wavevector, the next band of its spin lies 0.17 eV lower. Among the states within 0.1 eV of the edge, that vertical distance falls to about 0.08 eV.", "The gap of these bands, 1.27 eV, is well under HSE06's, 2.31, but HSE06 can overstate the gaps of such compounds, so either may be the nearer."]}, "run_times": {"this_property": ["r²SCAN+rVV10 single point with band energies, 5 runs (16 atoms, 80 k-points, spin-polarised): from 1.8 min (bands at 37 k-points) to 12 min (bands at 320 k-points) on 16 vCPUs (Intel Xeon), summing to 31 min.", "BoltzTraP2, band interpolation and Boltzmann transport (16 atoms, 8 bands, 178 irreducible k-points): 3 s on 4 vCPUs (AMD EPYC).", "Together these used 8.3 vCPU-hours."]}}